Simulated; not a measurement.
{"series": "Wet etching by HF₂⁻, with 3 further water molecules: Si–OSiH₃, with OSiH₃ or H on the centre", "what_changes": "the number of H groups on the centre", "about": "These values are gathered from the members' own records, and the series may have further members that aren't given here. A pair of members is compared in the methods that have both. The methods disagree on it if two put it in opposite orders, each by more than any stated margin, and it's otherwise too close to tell if one is within that margin. Signs are counted likewise. A percentage is null where the mean size is within the margin. Agreement between methods doesn't show that they're right.", "quantities": [{"quantity": "the free-energy barrier at 25 °C, in kJ/mol, as the largest rise from the separate reactants, their complex or an intermediate", "methods_and_checks": ["Each cluster is a free molecule, whose name gives the bond that breaks after a dash, or as atoms 1 and 2 of its SMILES, and one step's rate isn't a film's etch rate. The functionals' values are def2-TZVPD single points by PySCF 2.15.1, in SMD water unless another continuum is named, on B3LYP-D4's structures, which a learned potential proposed, and with B3LYP-D4's vibrations. Any CCSD(T) is Psi4 1.11's DLPNO, with MP2's correction to the basis limit and ωB97M-V's solvation. The separate reactants are the cluster alone, and the etchant with its waters, each at 1 mol/L but for water, which is pure. Every method's barrier is along the path whose top is the lowest found by ωB97M-V, though it may start from a minimum beside that path, and every method's highest free energy is on that same path, which needn't be the lowest by the other methods. These calculations missed their check against measurements. ωB97M-V's barriers are 13 kJ/mol (17%) off on average for molecules in water, and order 49 of 53 clearly different pairs rightly, but its differences are about as far off as the measured ones are large. Against films' etch rates it's 27 kJ/mol (30%) off for Si, Ge and their compounds, and 44 (54%) too low for metals' oxides. It orders only 24 of 35 clear pairs of films rightly, and wrongly makes nitride faster than silica in dilute HF, and Ge slower than Si in H₂O₂."], "members": [{"member": "Si(OSiH₃)₃–OSiH₃", "note": "Associative. Its record lists a doubt.", "ωB97M-V": 63.9, "PBE0-D3(BJ)": 71.3, "r²SCAN-D4": 61.8, "LC-ωPBE-D3(BJ)": 72.2, "ωB97M-V in C-PCM": 68.6}, {"member": "SiH(OSiH₃)₂–OSiH₃", "note": "Associative.", "ωB97M-V": 61.3, "PBE0-D3(BJ)": 63.3, "r²SCAN-D4": 51.6, "LC-ωPBE-D3(BJ)": 65.2, "ωB97M-V in C-PCM": 64.5}, {"member": "SiH₂(OSiH₃)–OSiH₃", "note": "Associative.", "ωB97M-V": 53.6, "PBE0-D3(BJ)": 57.8, "r²SCAN-D4": 52.1, "LC-ωPBE-D3(BJ)": 59.1, "CCSD(T)": 62.1, "ωB97M-V in C-PCM": 51.7}, {"member": "SiH₃–OSiH₃", "note": "Associative.", "ωB97M-V": 70.4, "PBE0-D3(BJ)": 71.3, "r²SCAN-D4": 62.6, "LC-ωPBE-D3(BJ)": 74.0, "CCSD(T)": 82.4, "ωB97M-V in C-PCM": 68.5}], "agreement": {"margin": 4.0, "all methods": {"on_each_member's_sign": {"agree": 4, "disagree": 0}, "on_each_pair's_order": {"agree": 2, "disagree": 0, "too_close_to_tell": 4}}, "PBE0-D3(BJ) against ωB97M-V": {"on_each_member's_sign": {"agree": 4, "disagree": 0}, "on_each_pair's_order": {"agree": 4, "disagree": 0, "too_close_to_tell": 2}, "mean_difference": 3.62, "mean_absolute_difference_as_percent_of_the_mean_size": 5.8, "mean_absolute_difference_in_changes_between_members_as_percent_of_their_mean_size": 40.9}, "r²SCAN-D4 against ωB97M-V": {"on_each_member's_sign": {"agree": 4, "disagree": 0}, "on_each_pair's_order": {"agree": 3, "disagree": 0, "too_close_to_tell": 3}, "mean_difference": -5.28, "mean_absolute_difference_as_percent_of_the_mean_size": 8.5, "mean_absolute_difference_in_changes_between_members_as_percent_of_their_mean_size": 57.2}, "LC-ωPBE-D3(BJ) against ωB97M-V": {"on_each_member's_sign": {"agree": 4, "disagree": 0}, "on_each_pair's_order": {"agree": 4, "disagree": 0, "too_close_to_tell": 2}, "mean_difference": 5.33, "mean_absolute_difference_as_percent_of_the_mean_size": 8.5, "mean_absolute_difference_in_changes_between_members_as_percent_of_their_mean_size": 29.6}, "ωB97M-V in C-PCM against ωB97M-V": {"on_each_member's_sign": {"agree": 4, "disagree": 0}, "on_each_pair's_order": {"agree": 3, "disagree": 0, "too_close_to_tell": 3}, "mean_difference": 1.02, "mean_absolute_difference_as_percent_of_the_mean_size": 4.7, "mean_absolute_difference_in_changes_between_members_as_percent_of_their_mean_size": 47.0}, "CCSD(T) against ωB97M-V": {"on_each_member's_sign": {"agree": 2, "disagree": 0}, "on_each_pair's_order": {"agree": 1, "disagree": 0}, "mean_difference": 10.2, "mean_absolute_difference_as_percent_of_the_mean_size": 16.5, "mean_absolute_difference_in_changes_between_members_as_percent_of_their_mean_size": 20.8}}}, {"quantity": "the path's highest free energy above the separate reactants at 25 °C, in kJ/mol", "methods_and_checks": ["Each cluster is a free molecule, whose name gives the bond that breaks after a dash, or as atoms 1 and 2 of its SMILES, and one step's rate isn't a film's etch rate. The functionals' values are def2-TZVPD single points by PySCF 2.15.1, in SMD water unless another continuum is named, on B3LYP-D4's structures, which a learned potential proposed, and with B3LYP-D4's vibrations. Any CCSD(T) is Psi4 1.11's DLPNO, with MP2's correction to the basis limit and ωB97M-V's solvation. The separate reactants are the cluster alone, and the etchant with its waters, each at 1 mol/L but for water, which is pure. Every method's barrier is along the path whose top is the lowest found by ωB97M-V, though it may start from a minimum beside that path, and every method's highest free energy is on that same path, which needn't be the lowest by the other methods. These calculations missed their check against measurements. ωB97M-V's barriers are 13 kJ/mol (17%) off on average for molecules in water, and order 49 of 53 clearly different pairs rightly, but its differences are about as far off as the measured ones are large. Against films' etch rates it's 27 kJ/mol (30%) off for Si, Ge and their compounds, and 44 (54%) too low for metals' oxides. It orders only 24 of 35 clear pairs of films rightly, and wrongly makes nitride faster than silica in dilute HF, and Ge slower than Si in H₂O₂."], "members": [{"member": "Si(OSiH₃)₃–OSiH₃", "ωB97M-V": 63.9, "PBE0-D3(BJ)": 71.3, "r²SCAN-D4": 61.8, "LC-ωPBE-D3(BJ)": 72.2, "ωB97M-V in C-PCM": 68.6}, {"member": "SiH(OSiH₃)₂–OSiH₃", "ωB97M-V": 61.3, "PBE0-D3(BJ)": 63.3, "r²SCAN-D4": 51.6, "LC-ωPBE-D3(BJ)": 65.2, "ωB97M-V in C-PCM": 64.5}, {"member": "SiH₂(OSiH₃)–OSiH₃", "ωB97M-V": 53.6, "PBE0-D3(BJ)": 57.8, "r²SCAN-D4": 52.1, "LC-ωPBE-D3(BJ)": 59.1, "CCSD(T)": 62.1, "ωB97M-V in C-PCM": 51.7}, {"member": "SiH₃–OSiH₃", "ωB97M-V": 70.4, "PBE0-D3(BJ)": 71.3, "r²SCAN-D4": 62.6, "LC-ωPBE-D3(BJ)": 74.0, "CCSD(T)": 82.4, "ωB97M-V in C-PCM": 68.5}], "agreement": {"margin": 4.0, "all methods": {"on_each_member's_sign": {"agree": 4, "disagree": 0}, "on_each_pair's_order": {"agree": 2, "disagree": 0, "too_close_to_tell": 4}}, "PBE0-D3(BJ) against ωB97M-V": {"on_each_member's_sign": {"agree": 4, "disagree": 0}, "on_each_pair's_order": {"agree": 4, "disagree": 0, "too_close_to_tell": 2}, "mean_difference": 3.62, "mean_absolute_difference_as_percent_of_the_mean_size": 5.8, "mean_absolute_difference_in_changes_between_members_as_percent_of_their_mean_size": 40.9}, "r²SCAN-D4 against ωB97M-V": {"on_each_member's_sign": {"agree": 4, "disagree": 0}, "on_each_pair's_order": {"agree": 3, "disagree": 0, "too_close_to_tell": 3}, "mean_difference": -5.28, "mean_absolute_difference_as_percent_of_the_mean_size": 8.5, "mean_absolute_difference_in_changes_between_members_as_percent_of_their_mean_size": 57.2}, "LC-ωPBE-D3(BJ) against ωB97M-V": {"on_each_member's_sign": {"agree": 4, "disagree": 0}, "on_each_pair's_order": {"agree": 4, "disagree": 0, "too_close_to_tell": 2}, "mean_difference": 5.33, "mean_absolute_difference_as_percent_of_the_mean_size": 8.5, "mean_absolute_difference_in_changes_between_members_as_percent_of_their_mean_size": 29.6}, "ωB97M-V in C-PCM against ωB97M-V": {"on_each_member's_sign": {"agree": 4, "disagree": 0}, "on_each_pair's_order": {"agree": 3, "disagree": 0, "too_close_to_tell": 3}, "mean_difference": 1.02, "mean_absolute_difference_as_percent_of_the_mean_size": 4.7, "mean_absolute_difference_in_changes_between_members_as_percent_of_their_mean_size": 47.0}, "CCSD(T) against ωB97M-V": {"on_each_member's_sign": {"agree": 2, "disagree": 0}, "on_each_pair's_order": {"agree": 1, "disagree": 0}, "mean_difference": 10.2, "mean_absolute_difference_as_percent_of_the_mean_size": 16.5, "mean_absolute_difference_in_changes_between_members_as_percent_of_their_mean_size": 20.8}}}]}